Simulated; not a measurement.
{"formula": "Na2PtTeO6", "space_group": "P-31c", "property": "lattice thermal conductivity", "of": {"temperature_K": 300}, "method": {"name": "the phonons' Boltzmann equation with three-phonon, four-phonon and isotope scattering, and wave-like tunnelling between branches, on forces from r²SCAN", "program": "The DFT code, phono3py 4.13 and FourPhonon 1.3, with our own scripts for the force constants", "known_error": "In our test of r²SCAN near 300 K on 44 crystals that are bonded in three dimensions, it lay typically 13% above single crystals' measured values and 50% above polycrystals', and one in ten was off by a factor of 2."}, "notes": ["The crystal is taken as perfectly ordered, and any mixing of its elements on one kind of site, as in a solid solution, would usually lower the conductivity, and greatly if their masses differ widely.", "The conductivity is a mean over directions, for the perfect lattice as it is at 0 K, whether or not that survives to this temperature.", "The force constants were fitted to the forces in 70 randomly displaced supercells, with Born charges found by perturbation theory with r²SCAN.", "The strongest bonds set the cubic forces' share, which says little of a loosely held atom.", "The carriers' medians are weighted by the heat that each mode carries, and that of the free path needn't be the product of the other two. These medians follow whichever modes still carry the heat, so more scattering can raise them.", "The carriers' speed along a direction is only its part that way, and the figures that name no direction are of the mean.", "Branches are counted from the lowest at each wavevector.", "The phonons' mesh has 405 wavevectors, and a listed mode's share of the heat is that of all its equivalent wavevectors together. The modes nearest Γ also stand for the longer waves that the mesh misses, so their shares, and those of the lowest frequencies, depend on the mesh.", "Tunnelling between branches is in the conductivity, and is left out of the shares of the heat and of the medians.", "Wavevectors q are in the reciprocal axes of the conventional cell.", "The values leave out spin–orbit coupling.", "The remaining notes are on the crystal's structure and ground state.", "In our tests on compounds of Rh, Ir, Pd, Pt or Au with oxygen or a halogen, the gap in r²SCAN was typically 30 to 50% narrower than HSE06's, which may itself be too wide."], "caution": "Some of these results are doubtful; see the notes after them.", "values": {"conductivity_W_per_m_K": 8.8, "conductivity_by_axis_W_per_m_K": {"a": 12, "b": 12, "c": 2.6}, "isotopically_pure_conductivity_W_per_m_K": 8.8, "conductivity_in_100_nm_grains_W_per_m_K": 6.1, "conductivity_by_axis_within_one_100_nm_grain_W_per_m_K": {"a": 8.2, "b": 8.2, "c": 1.8}, "frequency_below_which_heat_is_carried_in_100_nm_grains_cm-1": {"50%": 85, "90%": 165}, "percent_of_heat_by_the_lowest_three_branches_in_100_nm_grains": 39, "lattice_thermal_diffusivity_mm2_per_s": 3.5, "isochoric_heat_capacity_MJ_per_m3_K": 2.5, "heat_carriers": {"median_free_path_nm": 35, "median_speed_km_per_s": 2.8, "median_lifetime_ps": 11, "percent_of_heat_capacity_that_carries_half_the_heat": 1.8}, "heat_carriers_along_the_best_direction": {"median_speed_km_per_s": 2.4, "median_lifetime_ps": 10, "percent_of_heat_capacity_that_carries_half_the_heat": 1.2}, "heat_carriers_along_the_worst_direction": {"median_speed_km_per_s": 1.9, "median_lifetime_ps": 14, "percent_of_heat_capacity_that_carries_half_the_heat": 0.35}, "frequency_below_which_heat_is_carried_cm-1": {"50%": 80, "90%": 143}, "percent_of_heat_by_frequency_cm-1": {"0 to 40": 12, "40 to 60": 25, "60 to 80": 13, "80 to 100": 24, "100 to 120": 10, "120 to 140": 5, "140 to 160": 4, "160 to 180": 2, "180 to 200": 1, "over 200": 5}, "percent_of_heat_by_branch": {"1": 12, "2": 18, "3": 15, "4": 12, "5": 19, "6": 12, "7 to 60": 12}, "modes_that_carry_the_most_heat": [{"branch": 3, "at": "q = (1/9, 0, 0)", "equivalent_wavevectors": 6, "frequency_cm-1": 48, "speed_km_per_s": 5.8, "lifetime_ps": 31, "percent_of_heat": 5.7}, {"branch": 4, "at": "q = (1/9, 0, 1/5)", "equivalent_wavevectors": 12, "frequency_cm-1": 50, "speed_km_per_s": 5.3, "lifetime_ps": 18, "percent_of_heat": 4.7}, {"branch": 2, "at": "q = (1/9, 0, 0)", "equivalent_wavevectors": 6, "frequency_cm-1": 24, "speed_km_per_s": 2.8, "lifetime_ps": 84, "percent_of_heat": 3.8}, {"branch": 5, "at": "q = (2/9, 0, 1/5)", "equivalent_wavevectors": 12, "frequency_cm-1": 94, "speed_km_per_s": 5.2, "lifetime_ps": 14, "percent_of_heat": 2.5}, {"branch": 2, "at": "q = (1/9, 0, 1/5)", "equivalent_wavevectors": 12, "frequency_cm-1": 27, "speed_km_per_s": 2.7, "lifetime_ps": 29, "percent_of_heat": 2.0}, {"branch": 1, "at": "q = (1/9, 0, 1/5)", "equivalent_wavevectors": 12, "frequency_cm-1": 27, "speed_km_per_s": 2.5, "lifetime_ps": 32, "percent_of_heat": 1.9}, {"branch": 5, "at": "q = (1/9, 1/9, 0)", "equivalent_wavevectors": 6, "frequency_cm-1": 80, "speed_km_per_s": 5.1, "lifetime_ps": 17, "percent_of_heat": 1.8}, {"branch": 5, "at": "q = (1/9, 1/9, 1/5)", "equivalent_wavevectors": 6, "frequency_cm-1": 81, "speed_km_per_s": 5.0, "lifetime_ps": 18, "percent_of_heat": 1.6}], "heat_capacity_weighted_anharmonic_linewidth_percent_of_frequency": 1.2, "cubic_forces_at_classical_thermal_displacements_percent_of_harmonic": 14, "four_phonon_percent_of_heat_carrying_phonons_scattering": 9, "tunnelling_percent_of_conductivity": 3}, "structure": {"cell": {"a": 5.258, "c": 10.469}, "sites": [["Na", "4f", "1/3", "2/3", 0.5356], ["Pt", "2c", "1/3", "2/3", 0.25], ["Te", "2a", 0, 0, 0.25], ["O", "12i", 0.0337, 0.3251, 0.1462]], "relaxed_in": "r²SCAN", "starting_structure": "a guess, made by putting other elements into another crystal's structure, and relaxing or resizing it with learned potentials"}, "ground_state": {"method": "r²SCAN", "program": "dft", "energy_above_hull_meV_per_atom": 0, "magnetic_order": "none"}, "notes_on_the_results": {"notes": ["The conductivity would be 11% higher without four-phonon scattering, and 1% lower in the relaxation-time approximation.", "Our own correction for the longest sound waves, which phono3py's mesh samples poorly, gives 9% of the conductivity.", "The grains' walls are taken to scatter every phonon. The conductivity in grains includes 0.30 W/(m K) of tunnelling, which was calculated again with the walls' scattering added to the modes' widths. The values by axis within one grain include tunnelling.", "Tunnelling isn't calculated again for the mean values without four-phonon scattering and with one isotope of each element, but is held at 0.30 W/(m K).", "By the fitted force constants, the lowest optical mode at Γ is 43 cm⁻¹, moving the atoms mostly perpendicular to c, with 48% of its kinetic energy on Pt, 28% on Te and 21% on O; and the lowest mode of the waves that double the cell, at A, is 30 cm⁻¹, moving the atoms mostly perpendicular to c, with 44% of its kinetic energy on Pt, 28% on Te and 21% on O. Under 40 cm⁻¹ the fit can be off by tens of cm⁻¹, and can hide a weak instability. A mode can be low because its atoms are heavy, so these shares needn't show which atom is held most loosely.", "A separate calculation of its harmonic spectrum, by frozen waves, found no imaginary mode at its own wavevectors."]}, "run_times": {"this_property": ["Drawing of randomly displaced supercells: 2 s on 4 vCPUs (AMD EPYC).", "r²SCAN single point, 58 runs: from 9 s (80 atoms, 4 k-points) to 36 s (100 atoms, 6 k-points) on 16 vCPUs, summing to 17 min.", "r²SCAN single point, 16 runs: from 16 s (60 atoms, 3 k-points) to 42 s (80 atoms, 3 k-points) on 4 vCPUs (Intel Xeon), summing to 7.3 min.", "r²SCAN DFPT permittivity and Born charges with their ground state (20 atoms, 75 k-points, further k-points of its own for the field's response): 22 s on 16 vCPUs (Intel Xeon).", "phono3py and FourPhonon, phonon Boltzmann transport with three-phonon scattering and randomly sampled four-phonon processes, after a fit of force constants to given forces (20 atoms, 405 three-phonon q-points): 4.8 min on 16 vCPUs (AMD EPYC).", "Together these used 6.4 vCPU-hours."]}}